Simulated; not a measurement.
{"formula": "Ba5Hf2N6", "space_group": "P-1", "property": "band gap", "method": {"name": "HSE06, without phonons or spin–orbit coupling, but for the values that name the coupling", "program": "dft", "known_error": "In our tests on 150 semiconductors to which it gave 1 to 4 eV, HSE06 missed the measured gap by 0.3 eV on average, and was up to about 1 eV too narrow in ionic ones."}, "notes": ["The change that spin–orbit coupling makes to the gap is from HSE06 made self-consistent with it.", "Coordinates of k are in the reciprocal axes of the conventional cell."], "values": {"band_gap_eV": 2.4, "gap_type": "indirect", "valence_top_at": "zone-boundary point k = (0.5, 0, −0.5)", "conduction_bottom_at": "Γ", "least_direct_gap_eV": 2.45, "least_direct_gap_at": "Γ", "band_gap_with_spin_orbit_eV": 2.39, "least_direct_gap_with_spin_orbit_eV": 2.44}, "structure": {"cell": {"a": 6.657, "b": 9.86, "c": 9.924, "alpha": 105.94, "beta": 102.22, "gamma": 108.61}, "sites": [["Ba", "2i", 0.0266, 0.2108, 0.038], ["Ba", "2i", 0.1291, 0.3502, 0.4406], ["Ba", "2i", 0.1838, 0.9345, 0.3965], ["Ba", "2i", 0.1885, 0.4897, 0.8642], ["Ba", "2i", 0.4359, 0.0926, 0.8726], ["Hf", "2i", 0.4268, 0.6485, 0.3087], ["Hf", "2i", 0.4627, 0.7399, 0.7037], ["N", "2i", 0.2306, 0.6653, 0.1352], ["N", "2i", 0.2388, 0.7556, 0.8115], ["N", "2i", 0.2549, 0.061, 0.1914], ["N", "2i", 0.2603, 0.1867, 0.6472], ["N", "2i", 0.2886, 0.6845, 0.4804], ["N", "2i", 0.4487, 0.4345, 0.2653]], "relaxed_in": "r²SCAN", "starting_structure": "a guess, made by putting other elements into another crystal's structure, and relaxing or resizing it with learned potentials"}, "ground_state": {"method": "r²SCAN", "program": "dft", "energy_above_hull_meV_per_atom": 0, "band_gap_eV": 1.91, "band_gap_with_spin_orbit_eV": 1.9, "magnetic_order": "none"}, "run_times": {"this_property": ["HSE06 single point with band energies (26 atoms, 24 k-points, bands at 6 k-points): 53 s on 32 vCPUs (AMD EPYC).", "HSE06 single point (26 atoms, 8 k-points): 18 s on 16 vCPUs (AMD EPYC).", "HSE06+SOC single point (26 atoms, 8 k-points): 76 s on 32 vCPUs (AMD EPYC).", "Together these used 74 vCPU-minutes."]}}